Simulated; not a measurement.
{"formula": "MgCu2Al", "space_group": "P6_3/mmc", "property": "Bader charges", "method": {"name": "r²SCAN, with Bader's analysis of the density", "program": "our DFT code", "known_error": "In our tests on over 100 crystals, our DFT code's and VASP's mean charges of an element differed by 0.01 e in the median, and by about 0.3 e at most, in perchlorates, where our DFT code's match a calculation with all the electrons."}, "notes": ["A Bader charge is not an oxidation state: in a salt it's usually smaller, and in an alloy it also counts how the atoms share the space.", "Our own script averages the atoms' charges, and gives any maximum of the density on a bond between two like atoms of a non-metal or metalloid to those atoms.", "Electrons between the atoms, as in an electride, count as an atom's unless the density has a maximum there."], "caution": "The crystal's structure or ground state is in some doubt; see the notes after the results.", "structure": {"cell": {"a": 4.154, "c": 7.872}, "sites": [["Mg", "2c", "1/3", "2/3", 0.25], ["Cu", "4f", "1/3", "2/3", 0.5824], ["Al", "2a", 0, 0, 0]], "relaxed_in": "r²SCAN", "starting_structure": "a guess, made by putting other elements into a known structure and scaling its cell"}, "values": {"mean_charges_e": {"Mg": 1.59, "Cu": -1.42, "Al": 1.24}, "mean_basin_volumes_Å3": {"Mg": 5.8, "Cu": 20.9, "Al": 11.2}}, "ground_state": {"method": "r²SCAN", "program": "our DFT code", "energy_above_hull_meV_per_atom": 46, "magnetic_order": "none"}, "notes_on_the_results": {"notes": ["The remaining notes are on the crystal's structure and ground state.", "The crystal's relaxation moved far from the starting structure."]}, "run_times": {"this_property": ["Our DFT code, r²SCAN single point with Bader charges (8 atoms, 1,008 k-points): 61 s on 4 vCPUs (Intel Xeon)."]}}